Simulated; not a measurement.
{"material": "P6₃/mmc WSe₂(0001) on R-3m CdCN₂(01-12)", "family": "junctions of semiconductors and insulators", "design": {"substrate": "CdCN2", "film": "WSe2", "fit": 1}, "method": "One abrupt interface between two stoichiometric slabs in vacuum, at 0 K, with the film strained to the substrate. Indices are on the axes of each space group's standard setting. Each crystal was relaxed beforehand in r²SCAN+rVV10 in VASP. The learned potential PET-MAD ranked its faces and endings, and with D3 chose the arrangement, and but for magnetic metals and some other magnets set the film's thinning and inner displacements and each slab's far face, which DFT holds as they are. r²SCAN+rVV10 in our DFT code (PAW, 480 eV, dipole correction) relaxed up to 6 Å on each side of the interface, and the same atoms of each slab alone, for up to three pairs of endings. The values are those of the pair with the highest work of separation less the cost of its two cuts, which is the potential's less what the bare slabs gain in DFT. Band edges are those of the unstrained bulk crystals in HSE06, plus any spin–orbit shift from r²SCAN in VASP, lined up by the atoms' potentials in each slab's middle, and followed to the interface along any field there.", "check_against_measurements": {"summary": "The valence offsets were compared with published measurements on 103 pairs, whatever face was measured, and the conduction offsets on 40, many of them derived from measured gaps. They were 0.91 and 0.93 eV off (root mean square). Half of the valence offsets were within 0.38 eV, but 19 missed by over 1 eV, and the worst by 3.9 eV. Sorted afterwards, those with a face that is said to be made neutral by a partly filled plane, or with a warning of a field, did no better than predicting no change, and those with a gap of over 6 eV were about 1.2 eV off. The work and the dipole are unchecked. About a fifth of the library was added after this comparison: most of its magnets, ordered alloys and semimetals, every crystal of over 24 atoms, and those with Pr, Nd or a noble gas.", "properties": {"valence offset": {"bar": "missed, with a mean error in a change of 0.92 eV, against a bar of 0.35 and 1.76 for predicting no change", "least_change_taken_as_resolved": "0.95 eV"}, "conduction offset": {"bar": "missed, with a mean error in a change of 0.70 eV, against a bar of 0.35 and 1.42 for predicting no change", "least_change_taken_as_resolved": "0.95 eV"}}}, "known_limit": "Our DFT code often warns that a k-mesh, which is shifted off Γ, lacks the crystal's symmetry. For 107 bulk crystals with that warning, the HSE06 gaps were within 0.1 eV of VASP's. Its effect on the slabs is untested.", "warnings": ["Nothing tests how far the two crystals would react in time, or whether this interface could be grown. Other faces, endings or oxygen contents can give very different values."], "substrate": {"formula": "CdCN2", "space_group": "R-3m", "lattice_lengths_A": [3.533, 3.533, 14.586], "face": "(01-12)", "cells_in_the_ending": 1, "outer_planes_before_relaxing": "N, CdC at 0.5 Å, N at 1.0 Å, N at 2.8 Å", "on_the_relaxed_bare_face": "each element's outermost atom lies at a depth of 0.0 Å for N, 0.3 Å for C and 0.4 Å for Cd", "hse06_gap_eV": 3.6, "r2scan_rvv10_gap_without_spin_orbit_coupling_eV": 2.73, "spin_orbit_coupling_included": true, "bare_ionisation_energy_eV": 5.71, "bare_electron_affinity_eV": 2.11}, "film": {"formula": "WSe2", "space_group": "P6_3/mmc", "lattice_lengths_A": [3.299, 3.299, 13.083], "face": "(0001)", "cells_in_the_ending": 1, "outer_planes_before_relaxing": "Se, W at 1.7 Å", "on_the_relaxed_bare_face": "each element's outermost atom lies at a depth of 0.0 Å for Se and 1.7 Å for W", "note": "The lattice lengths are the unstrained crystal's, and the bare levels the strained film's.", "hse06_gap_eV": 1.42, "r2scan_rvv10_gap_without_spin_orbit_coupling_eV": 1.12, "spin_orbit_coupling_included": true, "bare_ionisation_energy_eV": 5.08, "bare_electron_affinity_eV": 3.67}, "fit": "10 cells of WSe₂(0001) on 5 of CdCN₂(01-12), with [14-50] along [4-3-11], in 93.1 Å² and 260 atoms; the film is strained by +1.5% and −2.7% in the plane and +0.7% along its normal", "values": {"valence_offset_eV": 0.53, "conduction_offset_eV": -1.65, "work_of_separation_J_per_m2": 0.37, "shortest_distance_across_A": 3.11, "interface_dipole_eV": -0.09, "alignment": "straddling (type I), with the lower conduction edge in WSe₂ and the higher valence edge in WSe₂"}, "standard_errors": {}, "definitions": {"valence_offset_eV": "The film's valence edge less the substrate's.", "conduction_offset_eV": "The film's conduction edge less the substrate's.", "work_of_separation_J_per_m2": "The energy to part the interface into two relaxed slabs, with the film still strained.", "shortest_distance_across_A": "The shortest distance between an atom of the substrate and one of the film.", "interface_dipole_eV": "How far joining raises the film's levels against the substrate's, from where a common vacuum level puts them."}, "search": ["the learned potential PET-MAD, with D3's dispersion, relaxed 32 placings, and has a work of separation of 0.34 J/m² for this one", "CdCN₂ ends, before relaxing and in one cell of its face, in N, CdC at 0.5 Å, N at 1.0 Å, N at 2.8 Å", "WSe₂ ends, before relaxing and in one cell of its face, in Se, W at 1.7 Å"], "other_endings": [], "bonding": "shortest distance across 3.11 Å (Se–N, the film's atom first); contacts within 1.17 times their covalent radii and 0.7 Å of both atoms' shortest: none", "structure": {"cell_A": [[-7.066, 5.273, 0.0], [-3.533, -10.545, 0.0], [0.0, 0.0, 57.6]], "symbols": "N Cd C N N Cd C N N Cd C N N Cd C N N Cd C N N Cd C N N Cd C N N Cd C N N Cd C N N Cd C N N Cd C N N Cd C N N Cd C N N Cd C N N Cd C N N Cd C N N Cd C N N Cd C N N Cd C N N Cd C N N Cd C N N Cd C N N Cd C N N Cd C N N Cd C N N Cd C N N Cd C N N Cd C N N Cd C N N Cd C N N Cd C N N Cd C N N Cd C N N Cd C N N Cd C N Se W Se Se W Se Se W Se Se W Se Se W Se Se W Se Se W Se Se W Se Se W Se Se W Se Se W Se Se W Se Se W Se Se W Se Se W Se Se W Se Se W Se Se W Se Se W Se Se W Se Se W Se Se W Se Se W Se Se W Se Se W Se Se W Se Se W Se Se W Se Se W Se Se W Se Se W Se Se W Se Se W Se Se W Se Se W Se Se W Se Se W Se Se W Se Se W Se Se W Se", "substrate_atoms": 140, "positions_from_the_learned_potential_A": [[-5.3, -3.39, 6.97], [-7.06, -2.0, 7.37], [-5.3, -4.57, 7.28], [-5.3, -0.49, 7.62], [-3.53, -2.14, 9.72], [-5.3, -0.65, 10.05], [-7.07, -3.29, 10.13], [-7.06, -4.45, 10.53], [-5.3, -0.96, 12.42], [-7.07, -4.73, 12.89], [-5.3, -2.1, 12.89], [-5.3, -3.23, 13.37], [-3.53, -5.05, 15.24], [-5.3, -3.55, 15.71], [-7.07, -0.91, 15.71], [-7.07, -2.05, 16.19], [-5.3, -3.87, 18.06], [-7.07, -2.37, 18.53], [-5.3, -5.0, 18.53], [-5.3, -0.86, 19.01], [-3.53, -2.65, 20.9], [-5.29, -1.18, 21.36], [-7.07, -3.81, 21.31], [-7.07, -4.96, 21.72], [-5.29, -1.37, 23.83], [-7.07, -5.15, 24.09], [-5.29, -2.58, 24.1], [-5.29, -3.76, 24.36], [-5.3, 1.88, 6.97], [-7.06, 3.27, 7.37], [-5.3, 0.7, 7.28], [-8.83, -5.76, 7.62], [-7.07, -7.41, 9.72], [-8.83, -5.92, 10.05], [-7.07, 1.98, 10.13], [-7.06, 0.82, 10.53], [-8.83, -6.24, 12.42], [-7.07, 0.54, 12.89], [-5.3, 3.17, 12.89], [-5.3, 2.04, 13.37], [-3.53, 0.22, 15.24], [-5.3, 1.72, 15.71], [-7.07, 4.36, 15.71], [-7.07, 3.22, 16.19], [-5.3, 1.4, 18.06], [-7.07, 2.91, 18.53], [-5.3, 0.27, 18.53], [-8.83, -6.14, 19.01], [-3.54, 2.62, 20.89], [-8.84, -6.45, 21.36], [-7.06, 1.46, 21.3], [-7.05, 0.31, 21.71], [-5.3, 3.92, 23.81], [-7.05, 0.13, 24.08], [-5.29, 2.72, 24.14], [-5.28, 1.55, 24.45], [-1.76, -3.39, 6.97], [-3.53, -2.0, 7.37], [-1.76, -4.57, 7.28], [-1.76, -0.49, 7.62], [-7.07, 3.13, 9.72], [-1.77, -0.65, 10.05], [-3.53, -3.29, 10.13], [-3.53, -4.45, 10.53], [-1.77, -0.96, 12.42], [-3.53, -4.73, 12.89], [-1.77, -2.1, 12.89], [-1.77, -3.23, 13.37], [-7.07, 0.22, 15.24], [-1.77, -3.55, 15.71], [-3.53, -0.91, 15.71], [-3.53, -2.05, 16.19], [-1.77, -3.87, 18.06], [-3.53, -2.37, 18.53], [-1.77, -5.0, 18.53], [-1.77, -0.86, 19.01], [-7.07, 2.62, 20.9], [-1.77, -1.16, 21.35], [-3.53, -3.81, 21.3], [-3.54, -4.97, 21.69], [-1.75, -1.34, 23.78], [-3.53, -5.16, 24.06], [-1.75, -2.55, 24.05], [-1.75, -3.73, 24.3], [-5.3, -8.67, 6.97], [-7.06, -7.28, 7.37], [-1.76, 0.7, 7.28], [-5.3, -5.76, 7.62], [-3.53, -7.41, 9.72], [-5.3, -5.92, 10.05], [-3.53, 1.98, 10.13], [-3.53, 0.82, 10.53], [-5.3, -6.24, 12.42], [-3.53, 0.54, 12.89], [-5.3, -7.37, 12.89], [-5.3, -8.5, 13.37], [-3.53, -10.33, 15.24], [-5.3, -8.82, 15.71], [-7.07, -6.19, 15.71], [-7.07, -7.32, 16.19], [-5.3, -9.14, 18.06], [-7.07, -7.64, 18.53], [-1.77, 0.27, 18.53], [-5.3, -6.14, 19.01], [-3.53, -7.92, 20.89], [-5.31, -6.45, 21.36], [-3.54, 1.46, 21.32], [-3.54, 0.32, 21.74], [-5.31, -6.65, 23.78], [-3.53, 0.12, 24.12], [-5.31, -7.84, 24.13], [-5.31, -9.01, 24.46], [-8.83, -3.39, 6.97], [-3.53, -7.28, 7.37], [-8.83, -4.57, 7.28], [-8.83, -0.49, 7.62], [-7.07, -2.14, 9.72], [-8.83, -0.65, 10.05], [-3.53, -8.57, 10.13], [-3.53, -9.72, 10.53], [-8.83, -0.96, 12.42], [-3.53, -10.01, 12.89], [-8.83, -2.1, 12.89], [-8.83, -3.23, 13.37], [-7.07, -5.05, 15.24], [-8.83, -3.55, 15.71], [-3.53, -6.19, 15.71], [-3.53, -7.32, 16.19], [-8.83, -3.87, 18.06], [-3.53, -7.64, 18.53], [-8.83, -5.0, 18.53], [-8.83, -0.86, 19.01], [-7.06, -2.65, 20.9], [-8.83, -1.17, 21.36], [-3.53, -9.08, 21.31], [-3.53, -10.23, 21.72], [-8.83, -1.35, 23.79], [-3.54, -10.4, 24.09], [-8.84, -2.55, 24.1], [-8.84, -3.72, 24.39], [-5.12, -7.86, 50.63], [-3.46, 2.35, 48.96], [-5.12, -7.86, 47.29], [-3.47, 2.34, 43.97], [-5.13, -7.87, 42.3], [-3.47, 2.34, 40.63], [-5.12, -7.85, 37.39], [-3.47, 2.35, 35.72], [-5.12, -7.86, 34.04], [-3.45, 2.35, 30.7], [-5.11, -7.86, 29.04], [-3.45, 2.35, 27.36], [-9.0, -3.64, 50.63], [-3.82, -9.25, 48.96], [-9.0, -3.64, 47.29], [-3.82, -9.26, 43.97], [-9.01, -3.65, 42.3], [-3.82, -9.26, 40.63], [-9.01, -3.64, 37.39], [-3.82, -9.25, 35.72], [-9.01, -3.64, 34.04], [-3.81, -9.25, 30.71], [-8.99, -3.64, 29.05], [-3.79, -9.25, 27.38], [-0.88, -0.48, 50.63], [-2.76, -0.82, 48.96], [-0.88, -0.48, 47.29], [-2.76, -0.82, 43.97], [-0.89, -0.48, 42.3], [-2.76, -0.82, 40.63], [-0.88, -0.47, 37.39], [-2.76, -0.81, 35.72], [-0.88, -0.47, 34.04], [-2.75, -0.8, 30.71], [-0.87, -0.48, 29.04], [-2.76, -0.82, 27.37], [-3.35, -2.59, 50.63], [-5.23, -2.92, 48.96], [-3.35, -2.59, 47.29], [-5.24, -2.93, 43.97], [-3.36, -2.59, 42.3], [-5.24, -2.93, 40.63], [-3.36, -2.58, 37.39], [-5.24, -2.92, 35.72], [-3.36, -2.58, 34.04], [-5.22, -2.92, 30.73], [-3.35, -2.58, 29.07], [-5.23, -2.91, 27.41], [-5.82, -4.69, 50.63], [-7.7, -5.03, 48.96], [-5.82, -4.7, 47.29], [-7.71, -5.04, 43.97], [-5.83, -4.7, 42.3], [-7.71, -5.04, 40.63], [-5.83, -4.69, 37.39], [-7.71, -5.03, 35.72], [-5.83, -4.69, 34.04], [-7.69, -5.04, 30.72], [-5.81, -4.69, 29.06], [-7.68, -5.03, 27.37], [-8.29, -6.8, 50.63], [-6.64, 3.4, 48.96], [-8.3, -6.81, 47.29], [-6.65, 3.4, 43.97], [-8.3, -6.81, 42.3], [-6.65, 3.4, 40.63], [-8.3, -6.8, 37.39], [-6.65, 3.41, 35.72], [-8.3, -6.8, 34.04], [-6.63, 3.41, 30.71], [-8.29, -6.81, 29.04], [-6.64, 3.4, 27.36], [-7.24, 1.63, 50.63], [-2.05, -3.98, 48.96], [-7.24, 1.63, 47.29], [-2.06, -3.98, 43.97], [-7.24, 1.62, 42.3], [-2.06, -3.98, 40.63], [-7.24, 1.64, 37.39], [-2.06, -3.97, 35.72], [-7.24, 1.63, 34.04], [-2.04, -3.97, 30.73], [-7.24, 1.64, 29.05], [-2.06, -3.98, 27.41], [-2.64, -5.75, 50.63], [-4.52, -6.09, 48.96], [-2.64, -5.75, 47.29], [-4.53, -6.09, 43.97], [-2.65, -5.76, 42.3], [-4.53, -6.09, 40.63], [-2.65, -5.75, 37.39], [-4.53, -6.08, 35.72], [-2.65, -5.75, 34.04], [-4.52, -6.09, 30.72], [-2.64, -5.75, 29.07], [-4.5, -6.08, 27.37], [-4.06, 0.58, 50.63], [-5.94, 0.24, 48.96], [-4.06, 0.57, 47.29], [-5.94, 0.23, 43.97], [-4.07, 0.57, 42.3], [-5.94, 0.23, 40.63], [-4.06, 0.58, 37.39], [-5.94, 0.24, 35.72], [-4.06, 0.58, 34.04], [-5.93, 0.25, 30.72], [-4.06, 0.58, 29.04], [-5.95, 0.23, 27.39], [-6.53, -1.53, 50.63], [-8.41, -1.87, 48.96], [-6.53, -1.54, 47.29], [-8.42, -1.88, 43.97], [-6.54, -1.54, 42.3], [-8.42, -1.88, 40.63], [-6.54, -1.53, 37.39], [-8.41, -1.87, 35.72], [-6.54, -1.53, 34.04], [-8.41, -1.87, 30.74], [-6.53, -1.53, 29.08], [-8.4, -1.86, 27.39]], "relaxed_positions_A": [[-5.3, -3.39, 6.97], [-7.06, -2.0, 7.37], [-5.3, -4.57, 7.28], [-5.3, -0.49, 7.62], [-3.53, -2.14, 9.72], [-5.3, -0.65, 10.05], [-7.07, -3.29, 10.13], [-7.06, -4.45, 10.53], [-5.3, -0.96, 12.42], [-7.07, -4.73, 12.89], [-5.3, -2.1, 12.89], [-5.3, -3.23, 13.37], [-3.53, -5.05, 15.24], [-5.3, -3.55, 15.71], [-7.07, -0.91, 15.71], [-7.07, -2.05, 16.19], [-5.3, -3.87, 18.06], [-7.07, -2.37, 18.53], [-5.3, -5.0, 18.53], [-5.3, -0.86, 19.01], [-3.53, -2.65, 20.9], [-5.29, -1.17, 21.35], [-7.07, -3.81, 21.32], [-7.08, -4.96, 21.74], [-5.29, -1.37, 23.81], [-7.07, -5.15, 24.08], [-5.29, -2.58, 24.1], [-5.29, -3.76, 24.38], [-5.3, 1.88, 6.97], [-7.06, 3.27, 7.37], [-5.3, 0.7, 7.28], [-8.83, -5.76, 7.62], [-7.07, -7.41, 9.72], [-8.83, -5.92, 10.05], [-7.07, 1.98, 10.13], [-7.06, 0.82, 10.53], [-8.83, -6.24, 12.42], [-7.07, 0.54, 12.89], [-5.3, 3.17, 12.89], [-5.3, 2.04, 13.37], [-3.53, 0.22, 15.24], [-5.3, 1.72, 15.71], [-7.07, 4.36, 15.71], [-7.07, 3.22, 16.19], [-5.3, 1.4, 18.06], [-7.07, 2.91, 18.53], [-5.3, 0.27, 18.53], [-8.83, -6.14, 19.01], [-3.54, 2.61, 20.89], [-8.84, -6.44, 21.36], [-7.06, 1.46, 21.31], [-7.05, 0.31, 21.73], [-5.3, 3.91, 23.8], [-7.05, 0.13, 24.07], [-5.29, 2.72, 24.14], [-5.29, 1.55, 24.47], [-1.76, -3.39, 6.97], [-3.53, -2.0, 7.37], [-1.76, -4.57, 7.28], [-1.76, -0.49, 7.62], [-7.07, 3.13, 9.72], [-1.77, -0.65, 10.05], [-3.53, -3.29, 10.13], [-3.53, -4.45, 10.53], [-1.77, -0.96, 12.42], [-3.53, -4.73, 12.89], [-1.77, -2.1, 12.89], [-1.77, -3.23, 13.37], [-7.07, 0.22, 15.24], [-1.77, -3.55, 15.71], [-3.53, -0.91, 15.71], [-3.53, -2.05, 16.19], [-1.77, -3.87, 18.06], [-3.53, -2.37, 18.53], [-1.77, -5.0, 18.53], [-1.77, -0.86, 19.01], [-7.07, 2.62, 20.9], [-1.76, -1.16, 21.35], [-3.53, -3.81, 21.3], [-3.53, -4.97, 21.71], [-1.75, -1.34, 23.77], [-3.53, -5.16, 24.04], [-1.75, -2.55, 24.06], [-1.75, -3.73, 24.32], [-5.3, -8.67, 6.97], [-7.06, -7.28, 7.37], [-1.76, 0.7, 7.28], [-5.3, -5.76, 7.62], [-3.53, -7.41, 9.72], [-5.3, -5.92, 10.05], [-3.53, 1.98, 10.13], [-3.53, 0.82, 10.53], [-5.3, -6.24, 12.42], [-3.53, 0.54, 12.89], [-5.3, -7.37, 12.89], [-5.3, -8.5, 13.37], [-3.53, -10.33, 15.24], [-5.3, -8.82, 15.71], [-7.07, -6.19, 15.71], [-7.07, -7.32, 16.19], [-5.3, -9.14, 18.06], [-7.07, -7.64, 18.53], [-1.77, 0.27, 18.53], [-5.3, -6.14, 19.01], [-3.53, -7.93, 20.89], [-5.31, -6.45, 21.35], [-3.54, 1.46, 21.32], [-3.54, 0.32, 21.76], [-5.31, -6.66, 23.76], [-3.53, 0.13, 24.1], [-5.31, -7.84, 24.12], [-5.31, -9.01, 24.48], [-8.83, -3.39, 6.97], [-3.53, -7.28, 7.37], [-8.83, -4.57, 7.28], [-8.83, -0.49, 7.62], [-7.07, -2.14, 9.72], [-8.83, -0.65, 10.05], [-3.53, -8.57, 10.13], [-3.53, -9.72, 10.53], [-8.83, -0.96, 12.42], [-3.53, -10.01, 12.89], [-8.83, -2.1, 12.89], [-8.83, -3.23, 13.37], [-7.07, -5.05, 15.24], [-8.83, -3.55, 15.71], [-3.53, -6.19, 15.71], [-3.53, -7.32, 16.19], [-8.83, -3.87, 18.06], [-3.53, -7.64, 18.53], [-8.83, -5.0, 18.53], [-8.83, -0.86, 19.01], [-7.06, -2.66, 20.9], [-8.82, -1.17, 21.35], [-3.53, -9.08, 21.32], [-3.53, -10.23, 21.75], [-8.83, -1.36, 23.78], [-3.53, -10.4, 24.09], [-8.84, -2.55, 24.12], [-8.84, -3.72, 24.45], [-5.11, -7.89, 50.54], [-3.46, 2.32, 48.87], [-5.11, -7.89, 47.2], [-3.47, 2.31, 43.88], [-5.12, -7.9, 42.21], [-3.47, 2.31, 40.53], [-5.12, -7.88, 37.3], [-3.46, 2.32, 35.62], [-5.12, -7.89, 33.95], [-3.46, 2.35, 30.71], [-5.11, -7.86, 29.04], [-3.46, 2.36, 27.36], [-9.0, -3.67, 50.54], [-3.81, -9.28, 48.87], [-9.0, -3.67, 47.2], [-3.82, -9.29, 43.88], [-9.01, -3.68, 42.21], [-3.82, -9.29, 40.53], [-9.0, -3.67, 37.3], [-3.82, -9.28, 35.62], [-9.0, -3.67, 33.95], [-3.81, -9.25, 30.71], [-8.99, -3.64, 29.05], [-3.79, -9.25, 27.37], [-0.87, -0.51, 50.54], [-2.75, -0.85, 48.87], [-0.87, -0.51, 47.2], [-2.76, -0.85, 43.88], [-0.88, -0.51, 42.21], [-2.76, -0.85, 40.53], [-0.88, -0.5, 37.3], [-2.76, -0.84, 35.62], [-0.88, -0.5, 33.95], [-2.75, -0.8, 30.72], [-0.87, -0.47, 29.04], [-2.76, -0.82, 27.37], [-3.34, -2.62, 50.54], [-5.23, -2.95, 48.87], [-3.35, -2.62, 47.2], [-5.23, -2.96, 43.88], [-3.35, -2.62, 42.21], [-5.23, -2.96, 40.53], [-3.35, -2.61, 37.3], [-5.23, -2.95, 35.62], [-3.35, -2.61, 33.95], [-5.22, -2.92, 30.74], [-3.35, -2.58, 29.07], [-5.22, -2.9, 27.4], [-5.82, -4.72, 50.54], [-7.7, -5.06, 48.87], [-5.82, -4.73, 47.2], [-7.71, -5.07, 43.88], [-5.83, -4.73, 42.21], [-7.71, -5.07, 40.53], [-5.83, -4.72, 37.3], [-7.7, -5.06, 35.62], [-5.82, -4.72, 33.95], [-7.69, -5.04, 30.71], [-5.81, -4.69, 29.05], [-7.68, -5.03, 27.37], [-8.29, -6.83, 50.54], [-6.64, 3.37, 48.87], [-8.29, -6.84, 47.2], [-6.65, 3.37, 43.88], [-8.3, -6.84, 42.21], [-6.65, 3.37, 40.53], [-8.3, -6.83, 37.3], [-6.64, 3.38, 35.62], [-8.3, -6.83, 33.95], [-6.64, 3.41, 30.71], [-8.29, -6.81, 29.04], [-6.64, 3.4, 27.36], [-7.23, 1.6, 50.54], [-2.05, -4.01, 48.87], [-7.23, 1.6, 47.2], [-2.05, -4.02, 43.88], [-7.24, 1.59, 42.21], [-2.05, -4.01, 40.53], [-7.24, 1.61, 37.3], [-2.05, -4.0, 35.62], [-7.24, 1.6, 33.95], [-2.04, -3.97, 30.74], [-7.24, 1.64, 29.05], [-2.06, -3.98, 27.41], [-2.64, -5.78, 50.54], [-4.52, -6.12, 48.87], [-2.64, -5.78, 47.2], [-4.53, -6.12, 43.88], [-2.65, -5.79, 42.21], [-4.53, -6.12, 40.53], [-2.65, -5.78, 37.3], [-4.52, -6.11, 35.62], [-2.65, -5.78, 33.95], [-4.52, -6.09, 30.72], [-2.64, -5.75, 29.07], [-4.5, -6.08, 27.37], [-4.05, 0.55, 50.54], [-5.93, 0.21, 48.87], [-4.05, 0.54, 47.2], [-5.94, 0.2, 43.88], [-4.06, 0.54, 42.21], [-5.94, 0.2, 40.53], [-4.06, 0.55, 37.3], [-5.94, 0.21, 35.62], [-4.06, 0.55, 33.95], [-5.92, 0.26, 30.73], [-4.06, 0.59, 29.04], [-5.95, 0.23, 27.39], [-6.52, -1.56, 50.54], [-8.41, -1.9, 48.87], [-6.53, -1.57, 47.2], [-8.41, -1.91, 43.88], [-6.53, -1.57, 42.21], [-8.41, -1.91, 40.53], [-6.53, -1.56, 37.3], [-8.41, -1.9, 35.62], [-6.53, -1.56, 33.95], [-8.41, -1.87, 30.74], [-6.53, -1.53, 29.08], [-8.39, -1.86, 27.39]], "largest_force_eV_per_A": 0.058}, "run_times": ["structure search with the learned potential PET-MAD and D3 (260 atoms): 980 s on 16 vCPUs (AMD EPYC).", "r²SCAN+rVV10 potentials and edges of a bulk crystal in our DFT code, 2 runs (4 to 6 atoms): 4 to 6 s each on 16 vCPUs (AMD EPYC).", "HSE06 band edges of a bulk crystal in our DFT code, 2 runs (4 to 6 atoms): 6 to 15 s each on 16 vCPUs (AMD EPYC).", "r²SCAN+rVV10 relaxation of a slab in our DFT code, 3 runs (120 to 260 atoms): 94 to 1,118 s each on 16 vCPUs (AMD EPYC, Intel Xeon).", "r²SCAN+rVV10 single point of a slab in our DFT code, 3 runs (120 to 260 atoms): 171 to 731 s each on 16 vCPUs (Intel Xeon)."]}